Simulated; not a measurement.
{"formula": "Y4PdSn3", "space_group": "Pmm2", "property": "Bader charges", "method": {"name": "r²SCAN, with Bader's analysis of the density", "program": "our DFT code", "known_error": "In our tests on over 100 crystals, our DFT code's and VASP's mean charges of an element differed by 0.01 e in the median, and by about 0.3 e at most, in perchlorates, where our DFT code's match a calculation with all the electrons."}, "notes": ["Sites are numbered by element in the order of the structure's list, and are given only where an element's atoms differ by 0.05 e or more.", "A Bader charge is not an oxidation state: in a salt it's usually smaller, and in an alloy it also counts how the atoms share the space.", "Our own script averages the atoms' charges, and gives any maximum of the density on a bond between two like atoms of a non-metal or metalloid to those atoms.", "Electrons between the atoms, as in an electride, count as an atom's unless the density has a maximum there.", "The values leave out spin–orbit coupling."], "caution": "The crystal's structure or ground state is in some doubt; see the notes after the results.", "structure": {"cell": {"a": 4.367, "b": 4.308, "c": 11.271}, "sites": [["Y", "1a", 0, 0, 0], ["Y", "1b", 0, 0.5, 0.526], ["Y", "1c", 0.5, 0, 0.2922], ["Y", "1d", 0.5, 0.5, 0.7865], ["Pd", "1a", 0, 0, 0.7373], ["Sn", "1b", 0, 0.5, 0.2463], ["Sn", "1c", 0.5, 0, 0.5714], ["Sn", "1d", 0.5, 0.5, 0.0631]], "relaxed_in": "r²SCAN", "starting_structure": "a guess, made by putting other elements into a known structure and scaling its cell"}, "values": {"mean_charges_e": {"Y": 1.59, "Pd": -1.79, "Sn": -1.52}, "charges_of_unlike_sites_e": {"Y1": 1.58, "Y2": 1.58, "Y3": 1.55, "Y4": 1.65, "Sn1": -1.47, "Sn2": -1.58, "Sn3": -1.53}, "mean_basin_volumes_Å3": {"Y": 17.8, "Pd": 32.5, "Sn": 36.1}}, "ground_state": {"method": "r²SCAN", "program": "our DFT code", "energy_above_hull_meV_per_atom": 84, "magnetic_order": "none"}, "notes_on_the_results": {"notes": ["The remaining notes are on the crystal's structure and ground state.", "The crystal's relaxation moved far from the starting structure."]}, "run_times": {"this_property": ["Our DFT code, r²SCAN single point with Bader charges (8 atoms, 384 k-points): 35 s on 4 vCPUs (AMD EPYC)."]}}